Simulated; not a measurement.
{"formula": "Y2Ni9In", "space_group": "Cmmm", "property": "plasma frequency and Fermi velocity", "method": {"name": "r²SCAN", "program": "The DFT code and BoltzTraP2 26.3.1", "known_error": "In our tests on 28 metals, its plasma frequencies missed the measured ones by 13% in the median and were mostly too high, most of all in the magnets Fe and FeSn, at 1.7 and 2.6 times the measured."}, "notes": ["BoltzTraP2 interpolated the bands from 3985 irreducible k-points. The sums over the Fermi surface are at 300 K, without spin–orbit coupling. The plasma frequency is Drude's, unscreened. All electrons are taken to have one mean free path λ, which isn't calculated. Correlations that make electrons heavier are left out.", "These are the figures of the magnetic order that is given, and can change much with that order."], "caution": "The crystal's structure or ground state is in some doubt; see the notes after the results.", "structure": {"cell": {"a": 4.836, "b": 8.744, "c": 8.028}, "sites": [["Y", "4k", 0, 0, 0.2264], ["Ni", "2b", 0.5, 0, 0], ["Ni", "4e", 0.25, 0.25, 0], ["Ni", "4f", 0.25, 0.25, 0.5], ["Ni", "8n", 0, 0.3188, 0.244], ["In", "2c", 0.5, 0, 0.5]], "relaxed_in": "r²SCAN", "starting_structure": "a guess, made by putting other elements into a structure that a learned potential had relaxed, and scaling its cell"}, "values": {"plasma_frequency_eV": 3.33, "rms_fermi_velocity_1e5_m_per_s": 2.93, "resistivity_times_mean_free_path_1e-16_ohm_m2": 14.4, "lowest_plasma_frequency_eV": 3.17, "highest_plasma_frequency_eV": 3.59, "resistivity_times_mean_free_path_along_best_axis_1e-16_ohm_m2": 12.4, "resistivity_times_mean_free_path_along_worst_axis_1e-16_ohm_m2": 17.4, "spin_polarisation_of_current_percent": 10}, "ground_state": {"method": "r²SCAN", "program": "dft", "energy_above_hull_meV_per_atom": 43, "magnetic_order": "ferromagnetic"}, "notes_on_the_results": {"notes": ["The plasma frequency is 3.59 eV along a, 3.22 along c and 3.17 along b, with a root mean square of 3.33.", "The resistivity times λ is 12.4 × 10⁻¹⁶ Ω m² along a, 14.3 along c and 17.4 along b, with a harmonic mean of 14.4.", "The mean plasma frequency is 2.47 eV for the majority spin and 2.24 eV for the minority spin, which add in squares. In these sums the two spins have 0.19 and 0.51 states per eV and atom, with root-mean-square velocities of 4.13 and 2.31 × 10⁵ m/s. With one relaxation time, the current's spin polarisation is 10%, in favour of the majority spin.", "The remaining notes are on the crystal's structure and ground state.", "DFT often gives a metal weak moments that the real one lacks, so this one's may not be real."]}, "run_times": {"this_property": ["r²SCAN single point with band energies, 22 runs (12 atoms, 480 k-points, spin-polarised): from 30 s (bands at 398 k-points) to 1.9 min (bands at 320 k-points) on 16 vCPUs, summing to 21 min.", "BoltzTraP2, band interpolation and Boltzmann transport, 4 runs (12 atoms): from 8 s (19 bands, 90 irreducible k-points) to 16 s (20 bands, 1,467 irreducible k-points) on 4 vCPUs, summing to 45 s.", "BoltzTraP2, band interpolation and Boltzmann transport (12 atoms, 20 bands, 3,985 irreducible k-points): 97 s on 32 vCPUs (AMD EPYC).", "Together these used 6.4 vCPU-hours."]}}